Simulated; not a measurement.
{"formula": "Pt3Au5", "space_group": "Cmmm", "property": "Bader charges", "method": {"name": "r²SCAN, with Bader's analysis of the density", "program": "our DFT code", "known_error": "In our tests on over 100 crystals, our DFT code's and VASP's mean charges of an element differed by 0.01 e in the median, and by about 0.3 e at most, in perchlorates, where our DFT code's match a calculation with all the electrons."}, "notes": ["A Bader charge is not an oxidation state: in a salt it's usually smaller, and in an alloy it also counts how the atoms share the space.", "Our own script averages the atoms' charges, and gives any maximum of the density on a bond between two like atoms of a non-metal or metalloid to those atoms.", "Electrons between the atoms, as in an electride, count as an atom's unless the density has a maximum there.", "The values leave out spin–orbit coupling."], "structure": {"cell": {"a": 8.179, "b": 8.069, "c": 4.023}, "sites": [["Pt", "2a", 0, 0, 0], ["Pt", "4j", 0, 0.2449, 0.5], ["Au", "2b", 0.5, 0, 0], ["Au", "4e", 0.25, 0.25, 0], ["Au", "4h", 0.2498, 0, 0.5]], "relaxed_in": "r²SCAN", "starting_structure": "a guess, made by putting other elements into a known structure and scaling its cell"}, "values": {"mean_charges_e": {"Pt": -0.08, "Au": 0.05}, "mean_basin_volumes_Å3": {"Pt": 16.8, "Au": 16.5}}, "ground_state": {"method": "r²SCAN", "program": "our DFT code", "energy_above_hull_meV_per_atom": 53, "magnetic_order": "none"}, "run_times": {"this_property": ["Our DFT code, r²SCAN single point with Bader charges (8 atoms, 700 k-points): 35 s on 4 vCPUs (AMD EPYC)."]}}